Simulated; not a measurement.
{"property": "energy of a planar fault", "host": "Al3Sc", "host_structure": "L1₂", "fault": "coherent twin boundary on (1 1 1)", "condition": "+3% of normal strain", "series": ["The coherent twin boundary on (1 1 1) in L1₂ Al3Sc, by normal strain"], "definition": "The energy is the excess over the perfect crystal, for each unit of the fault's area. The crystal is mirrored across the boundary. The strain lies along the normal, with the plane's lattice held, and the crystal free to shear. Every functional's energy is at r²SCAN's constant normal stress, and counts the work done against that, which is most of the strain's effect, so their agreement on it says little.", "method": "r²SCAN, with plane waves and PAW, in a periodic cell of 56 atoms with no vacuum, and two boundaries in its 34 Å. Its structure was searched for in the unstrained neutral crystal. The learned potential PET-MAD relaxed 4 shaken starts, and 4 in cells doubled in the plane. r²SCAN relaxed the ideal structure, the potential's lowest and a shake of the best, with the atoms and the cell's third vector free. No atom was added or removed. The best was then shaken and relaxed again with the normal strain, so a quite different form that this favours would be missed. The plane waves faded out smoothly about a cutoff of 330 eV, with Gaussian smearing of 0.2 eV, and energies are taken to zero width. It was relaxed on 7×7×2 k-points, and its energy is on 14×14×3. The DFT code's search for lower electronic states ran on each final structure, on the coarser mesh, and included magnetic ones. PBEsol, RPBE and LDA repeated it as single points on r²SCAN's structures, at 300, 300 and 300 eV. The structures were scaled by 0.996 for PBEsol, 1.013 for RPBE and 0.987 for LDA, which brings the pure host to that functional's own volume. There is no spin–orbit coupling, and no vibration or temperature. Neighbours are listed out to 3.53 Å, or to 1.22 times the nearest one's distance if that is more.", "known_errors": "Boundaries of this sort haven't been checked against measurements. Cells half as long again moved 14 faults' energies by 1.2 mJ/m² (0.5%) on average, and at most by 9 (2.5%). A search with about three times the starts changed none of 19 boundaries drawn at random. A metal's expansion is an estimate, corrected by the finer mesh's stress and a guessed stiffness, and can differ by 0.05 Å from its relaxed structure's. The effect of strain or of carriers hasn't been checked against measurements.", "fault_energy_mJ_per_m2": {"r2SCAN": 96.3, "PBEsol": 98.1, "RPBE": 84.2, "LDA": 108}, "agreement": "The methods agree on the sign. They span 23.8, or 25% of their mean size.", "at_the_fault_r2SCAN": {"energy_for_each_cell_of_the_plane_meV": 173.8, "area_of_that_cell_ang2": 28.93, "on_the_coarser_mesh_mJ_per_m2": 84.0, "expansion_along_the_normal_ang": -0.04, "nearest_inequivalent_atoms": [{"element": "Al", "height_ang": -4.85, "neighbours_ang": "4 Al at 2.890, 2 Sc at 2.890, 2 Sc at 2.946, 4 Al at 2.947", "bader_charge_e": -0.43}, {"element": "Sc", "height_ang": -4.83, "neighbours_ang": "6 Al at 2.890, 3 Al at 2.937, 3 Al at 2.959", "bader_charge_e": 1.28}, {"element": "Sc", "height_ang": -2.42, "neighbours_ang": "6 Al at 2.890, 3 Al at 2.944, 3 Al at 2.983", "bader_charge_e": 1.28}, {"element": "Al", "height_ang": -2.42, "neighbours_ang": "2 Al at 2.884, 2 Sc at 2.890, 2 Al at 2.896, 2 Al at 2.921, 2 Sc at 2.937, 2 Al at 2.947", "bader_charge_e": -0.39}, {"element": "Al", "height_ang": 0.0, "neighbours_ang": "2 Al at 2.769, 2 Sc at 2.891, 4 Al at 2.921, 2 Sc at 2.983, 2 Al at 3.011", "bader_charge_e": -0.49}, {"element": "Sc", "height_ang": 0.0, "neighbours_ang": "6 Al at 2.891, 6 Al at 2.937", "bader_charge_e": 1.29}]}, "perfect_crystal_r2SCAN": {"space_group": "Pm-3m (221)", "unstrained_cell_to_which_the_indices_refer": {"a_ang": 4.087, "b_ang": 4.087, "c_ang": 4.087, "alpha": 90.0, "beta": 90.0, "gamma": 90.0}, "bulk_modulus_at_fixed_shape_and_sites_GPa": 94, "stress_xx_yy_zz_GPa_tension_positive": [1.0, 1.0, 5.4], "atoms": [{"element": "Al", "neighbours_ang": "4 Al at 2.890, 2 Sc at 2.890, 4 Al at 2.948, 2 Sc at 2.948", "bader_charge_e": -0.43}, {"element": "Sc", "neighbours_ang": "6 Al at 2.890, 6 Al at 2.948", "bader_charge_e": 1.28}]}, "structure_r2SCAN": {"space_group": "P6_3/mmc (194)", "cell_ang": [[5.779, 0.0, 0.0], [2.89, 5.005, 0.0], [0.0, 0.0, 33.98]], "atoms_ang": ["Sc 2.886 1.672 1.255", "Al 7.222 4.175 1.257", "Al 5.776 1.671 1.257", "Al 4.331 4.175 1.257", "Sc -0.003 0.003 3.702", "Al 4.331 2.506 3.686", "Al 2.886 0.004 3.686", "Al 1.442 2.506 3.686", "Sc 5.776 3.340 6.112", "Al 1.445 0.839 6.117", "Al 2.886 3.337 6.117", "Al 4.328 0.839 6.117", "Al 4.271 4.209 8.536", "Al 5.776 1.602 8.536", "Al 7.282 4.209 8.536", "Sc 2.886 1.672 8.536", "Al 4.328 0.839 10.955", "Al 2.886 3.337 10.955", "Al 1.445 0.839 10.955", "Sc 5.776 3.340 10.960", "Al 1.442 2.506 13.386", "Al 2.886 0.004 13.386", "Al 4.331 2.506 13.386", "Sc -0.003 0.003 13.370", "Al 4.331 4.175 15.815", "Al 5.776 1.671 15.815", "Al 7.222 4.175 15.815", "Sc 2.886 1.672 15.817", "Al 4.332 0.837 18.247", "Al 2.886 3.341 18.247", "Al 1.441 0.837 18.247", "Sc 5.776 3.340 18.245", "Al 1.441 2.506 20.676", "Al 2.886 0.003 20.676", "Al 4.332 2.506 20.676", "Sc -0.003 0.003 20.692", "Al 4.334 4.173 23.107", "Al 5.776 1.675 23.107", "Al 7.218 4.173 23.107", "Sc 2.886 1.672 23.102", "Al 4.392 0.803 25.526", "Al 2.886 3.410 25.526", "Al 1.381 0.803 25.526", "Sc 5.776 3.340 25.526", "Sc 2.886 1.672 27.951", "Al 7.218 4.173 27.945", "Al 5.776 1.675 27.945", "Al 4.334 4.173 27.945", "Sc -0.003 0.003 30.360", "Al 4.332 2.506 30.376", "Al 2.886 0.003 30.376", "Al 1.441 2.506 30.376", "Sc 5.776 3.340 32.807", "Al 1.441 0.837 32.805", "Al 2.886 3.341 32.805", "Al 4.332 0.837 32.805"]}, "run_times": ["r²SCAN relaxation of the perfect crystal, in the DFT code (4 atoms): 14 s on 8 vCPUs (AMD EPYC).", "a search of a boundary's structures on the learned potential PET-MAD (56 atoms): 54 s on 16 vCPUs (AMD EPYC).", "r²SCAN relaxation of a fault, with single points of it and of the perfect crystal, in the DFT code (56 atoms): 358 s on 16 vCPUs (AMD EPYC).", "r²SCAN relaxation of a fault under its strain or carriers, with single points of it and of the perfect crystal, in the DFT code (56 atoms): 629 s on 16 vCPUs (AMD EPYC).", "PBEsol search for the perfect crystal's volume, in the DFT code (4 atoms): 5 s on 8 vCPUs (AMD EPYC).", "PBEsol single points on r²SCAN's structures, in the DFT code (56 atoms): 454 s on 16 vCPUs (Intel Xeon).", "RPBE search for the perfect crystal's volume, in the DFT code (4 atoms): 6 s on 8 vCPUs (AMD EPYC).", "RPBE single points on r²SCAN's structures, in the DFT code (56 atoms): 118 s on 16 vCPUs (AMD EPYC).", "LDA search for the perfect crystal's volume, in the DFT code (4 atoms): 5 s on 8 vCPUs (AMD EPYC).", "LDA single points on r²SCAN's structures, in the DFT code (56 atoms): 78 s on 16 vCPUs (AMD EPYC)."]}